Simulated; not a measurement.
{"material": "F-43m GaAs(110) on Fd-3m ZnGa₂O₄(110)", "family": "junctions of semiconductors and insulators", "design": {"substrate": "ZnGa2O4", "film": "GaAs", "fit": 1}, "method": "One abrupt interface between two stoichiometric slabs in vacuum, at 0 K, with the film strained to the substrate. Indices are on the axes of each space group's standard setting. Each crystal was relaxed beforehand in r²SCAN+rVV10 in VASP. The learned potential PET-MAD ranked its faces and endings, and with D3 chose the arrangement, and but for magnetic metals and some other magnets set the film's thinning and inner displacements and each slab's far face, which DFT holds as they are. r²SCAN+rVV10 in our DFT code (PAW, 480 eV, dipole correction) relaxed up to 6 Å on each side of the interface, and the same atoms of each slab alone, for up to three pairs of endings. The values are those of the pair with the highest work of separation less the cost of its two cuts, which is the potential's less what the bare slabs gain in DFT. Band edges are those of the unstrained bulk crystals in HSE06, plus any spin–orbit shift from r²SCAN in VASP, lined up by the atoms' potentials in each slab's middle, and followed to the interface along any field there.", "check_against_measurements": {"summary": "The valence offsets were compared with published measurements on 103 pairs, whatever face was measured, and the conduction offsets on 40, many of them derived from measured gaps. They were 0.91 and 0.93 eV off (root mean square). Half of the valence offsets were within 0.38 eV, but 19 missed by over 1 eV, and the worst by 3.9 eV. Sorted afterwards, those with a face that is said to be made neutral by a partly filled plane, or with a warning of a field, did no better than predicting no change, and those with a gap of over 6 eV were about 1.2 eV off. The work and the dipole are unchecked. About a fifth of the library was added after this comparison: most of its magnets, ordered alloys and semimetals, every crystal of over 24 atoms, and those with Pr, Nd or a noble gas.", "properties": {"valence offset": {"bar": "missed, with a mean error in a change of 0.92 eV, against a bar of 0.35 and 1.76 for predicting no change", "least_change_taken_as_resolved": "0.95 eV"}, "conduction offset": {"bar": "missed, with a mean error in a change of 0.70 eV, against a bar of 0.35 and 1.42 for predicting no change", "least_change_taken_as_resolved": "0.95 eV"}}}, "known_limit": "Our DFT code often warns that a k-mesh, which is shifted off Γ, lacks the crystal's symmetry. For 107 bulk crystals with that warning, the HSE06 gaps were within 0.1 eV of VASP's. Its effect on the slabs is untested.", "warnings": ["Nothing tests how far the two crystals would react in time, or whether this interface could be grown. Other faces, endings or oxygen contents can give very different values."], "caution": "Some of these results are doubtful; see the notes after them.", "substrate": {"formula": "ZnGa2O4", "space_group": "Fd-3m", "lattice_lengths_A": [8.322, 8.322, 8.322], "face": "(110)", "cells_in_the_ending": 1, "outer_planes_before_relaxing": "GaO₂, Zn₂Ga₂O₄ at 1.6 Å, Ga₂O₄ at 3.1 Å (the cut goes through a plane of Ga₂O₄, and leaves it partly filled, with GaO₂)", "on_the_relaxed_bare_face": "each element's outermost atom lies at a depth of 0.0 Å for O, 0.4 Å for Ga and 1.4 Å for Zn", "hse06_gap_eV": 4.42, "r2scan_rvv10_gap_without_spin_orbit_coupling_eV": 3.2, "spin_orbit_coupling_included": true, "bare_ionisation_energy_eV": 8.62, "bare_electron_affinity_eV": 4.2}, "film": {"formula": "GaAs", "space_group": "F-43m", "lattice_lengths_A": [5.65, 5.65, 5.65], "face": "(110)", "cells_in_the_ending": 1, "outer_planes_before_relaxing": "GaAs, GaAs at 2.0 Å", "on_the_relaxed_bare_face": "each element's outermost atom lies at a depth of 0.0 Å for As and 0.6 Å for Ga", "note": "The lattice lengths are the unstrained crystal's, and the bare levels the strained film's.", "hse06_gap_eV": 1.31, "r2scan_rvv10_gap_without_spin_orbit_coupling_eV": 1.02, "spin_orbit_coupling_included": true, "bare_ionisation_energy_eV": 5.26, "bare_electron_affinity_eV": 3.95}, "fit": "2 cells of GaAs(110) on 1 of ZnGa₂O₄(110), with [001] along [1-10], in 49.0 Å² and 146 atoms; the film is strained by +4.2% and +4.2% in the plane and −1.8% along its normal", "values": {"valence_offset_eV": 3.33, "conduction_offset_eV": 0.22, "work_of_separation_J_per_m2": 1.15, "shortest_distance_across_A": 1.93, "interface_dipole_eV": -0.03, "alignment": "staggered (type II), with the lower conduction edge in ZnGa₂O₄ and the higher valence edge in GaAs"}, "standard_errors": {}, "definitions": {"valence_offset_eV": "The film's valence edge less the substrate's.", "conduction_offset_eV": "The film's conduction edge less the substrate's.", "work_of_separation_J_per_m2": "The energy to part the interface into two relaxed slabs, with the film still strained.", "shortest_distance_across_A": "The shortest distance between an atom of the substrate and one of the film.", "interface_dipole_eV": "How far joining raises the film's levels against the substrate's, from where a common vacuum level puts them."}, "search": ["the learned potential PET-MAD, with D3's dispersion, relaxed 32 placings, and has a work of separation of 1.12 J/m² for this one", "ZnGa₂O₄ ends, before relaxing and in one cell of its face, in GaO₂, Zn₂Ga₂O₄ at 1.6 Å, Ga₂O₄ at 3.1 Å (the cut goes through a plane of Ga₂O₄, and leaves it partly filled, with GaO₂)", "GaAs ends, before relaxing and in one cell of its face, in GaAs, GaAs at 2.0 Å"], "other_endings": [], "bonding": "shortest distance across 1.93 Å (Ga–O, the film's atom first); contacts within 1.17 times their covalent radii and 0.7 Å of both atoms' shortest: Ga–O 4.1 per nm² at 1.93–2.00 Å, As–Zn 2.0 per nm² at 2.71 Å, As–Ga 2.0 per nm² at 2.78 Å", "structure": {"cell_A": [[5.885, 0.0, 0.0], [0.0, 8.322, 0.0], [0.0, 0.0, 57.6]], "symbols": "O Ga O Zn Zn Ga Ga O O O O O O Ga Ga O O Zn Zn Ga Ga O O O O O O Ga Ga O O Zn Zn Ga Ga O O O O O O Ga Ga O O Zn Zn Ga Ga O O O O O O Ga Ga O O Zn Zn Ga Ga O O O O O O Ga Ga O O Zn Zn Ga Ga O O O O O O Ga Ga O O Zn Zn Ga Ga O O O O O Ga O Ga As Ga As Ga As Ga As Ga As Ga As Ga As Ga As Ga As Ga As Ga As Ga As Ga As Ga As Ga As Ga As Ga As Ga As Ga As Ga As Ga As Ga As Ga As Ga As", "substrate_atoms": 98, "positions_from_the_learned_potential_A": [[2.95, 4.87, 6.83], [2.95, 3.18, 7.26], [2.94, 1.29, 7.21], [2.94, 6.18, 8.23], [5.88, 3.94, 8.84], [1.6, 0.92, 8.62], [4.28, 0.91, 8.62], [4.34, 2.92, 8.59], [4.46, 7.41, 8.54], [1.55, 2.93, 8.58], [1.43, 7.41, 8.54], [2.94, 1.16, 9.99], [0.0, 0.96, 9.72], [0.0, 7.22, 9.8], [2.94, 3.12, 10.07], [2.94, 5.07, 10.1], [0.0, 5.3, 10.11], [5.88, 2.03, 11.43], [2.94, 8.23, 11.51], [4.4, 5.24, 11.45], [1.49, 5.24, 11.45], [1.31, 7.18, 11.44], [1.58, 3.22, 11.47], [4.57, 7.18, 11.44], [4.31, 3.22, 11.47], [0.0, 5.3, 12.78], [2.94, 5.11, 12.78], [2.94, 3.12, 12.91], [0.0, 7.28, 12.91], [0.0, 0.95, 13.05], [2.94, 1.14, 13.05], [2.94, 6.24, 14.39], [0.0, 4.16, 14.39], [1.47, 1.04, 14.39], [4.41, 1.04, 14.39], [4.28, 3.03, 14.39], [4.55, 7.38, 14.39], [1.61, 3.03, 14.39], [1.34, 7.38, 14.39], [2.94, 1.14, 15.72], [0.0, 0.95, 15.72], [0.0, 7.28, 15.86], [2.94, 3.12, 15.86], [2.94, 5.11, 15.99], [0.0, 5.3, 15.99], [0.0, 2.08, 17.33], [2.94, 0.0, 17.33], [4.41, 5.2, 17.33], [1.47, 5.2, 17.33], [1.34, 7.19, 17.33], [1.61, 3.22, 17.33], [4.55, 7.19, 17.33], [4.28, 3.22, 17.33], [0.0, 5.3, 18.67], [2.94, 5.11, 18.67], [2.94, 3.12, 18.8], [0.0, 7.28, 18.8], [0.0, 0.95, 18.93], [2.94, 1.14, 18.93], [2.94, 6.24, 20.27], [0.0, 4.16, 20.27], [1.47, 1.04, 20.27], [4.41, 1.04, 20.27], [4.28, 3.03, 20.27], [4.55, 7.38, 20.27], [1.61, 3.03, 20.27], [1.34, 7.38, 20.27], [2.94, 1.14, 21.61], [0.0, 0.95, 21.61], [0.0, 7.28, 21.74], [2.94, 3.12, 21.74], [2.94, 5.11, 21.88], [0.0, 5.3, 21.88], [0.0, 2.08, 23.18], [2.94, 8.23, 23.12], [4.42, 5.22, 23.2], [1.46, 5.22, 23.21], [1.3, 7.17, 23.23], [1.59, 3.23, 23.17], [4.57, 7.17, 23.24], [4.3, 3.23, 23.2], [5.87, 5.26, 24.65], [2.95, 5.09, 24.54], [2.94, 3.14, 24.57], [5.87, 7.21, 24.81], [5.86, 1.02, 24.89], [2.95, 1.17, 24.67], [2.96, 6.3, 26.12], [5.84, 4.07, 26.22], [1.54, 0.98, 25.95], [4.31, 0.98, 26.02], [4.24, 2.95, 26.15], [4.47, 7.48, 26.1], [1.57, 2.98, 25.98], [1.42, 7.46, 26.03], [2.82, 1.3, 27.5], [2.8, 3.27, 27.4], [2.94, 5.08, 27.66], [4.57, 7.58, 50.12], [3.4, 5.49, 50.77], [2.05, 5.5, 48.69], [0.62, 7.58, 48.63], [4.97, 7.58, 46.65], [3.52, 5.5, 46.67], [2.04, 5.5, 44.7], [0.6, 7.58, 44.7], [4.98, 7.58, 42.74], [3.54, 5.5, 42.74], [2.04, 5.5, 40.78], [0.6, 7.58, 40.78], [4.98, 7.58, 38.82], [3.54, 5.5, 38.82], [2.04, 5.5, 36.86], [0.6, 7.58, 36.86], [4.98, 7.58, 34.9], [3.54, 5.5, 34.9], [2.04, 5.5, 32.93], [0.6, 7.58, 32.96], [5.02, 7.57, 30.95], [3.54, 5.52, 30.99], [1.86, 5.56, 29.17], [0.39, 7.55, 28.87], [4.57, 3.42, 50.12], [3.4, 1.33, 50.77], [2.05, 1.34, 48.69], [0.62, 3.42, 48.63], [4.97, 3.42, 46.65], [3.52, 1.34, 46.67], [2.04, 1.34, 44.7], [0.6, 3.42, 44.7], [4.98, 3.42, 42.74], [3.54, 1.34, 42.74], [2.04, 1.34, 40.78], [0.6, 3.42, 40.78], [4.98, 3.42, 38.82], [3.54, 1.34, 38.82], [2.04, 1.34, 36.86], [0.6, 3.42, 36.86], [4.98, 3.42, 34.9], [3.54, 1.34, 34.9], [2.03, 1.34, 32.93], [0.59, 3.42, 32.92], [4.96, 3.45, 30.93], [3.56, 1.34, 30.99], [1.85, 1.13, 29.24], [0.48, 3.46, 28.88]], "relaxed_positions_A": [[2.95, 4.87, 6.83], [2.95, 3.18, 7.26], [2.94, 1.29, 7.21], [2.94, 6.18, 8.23], [5.88, 3.94, 8.84], [1.6, 0.92, 8.62], [4.28, 0.91, 8.62], [4.34, 2.92, 8.59], [4.46, 7.41, 8.54], [1.55, 2.93, 8.58], [1.43, 7.41, 8.54], [2.94, 1.16, 9.99], [0.0, 0.96, 9.72], [0.0, 7.22, 9.8], [2.94, 3.12, 10.07], [2.94, 5.07, 10.1], [0.0, 5.3, 10.11], [5.88, 2.03, 11.43], [2.94, 8.23, 11.51], [4.4, 5.24, 11.45], [1.49, 5.24, 11.45], [1.31, 7.18, 11.44], [1.58, 3.22, 11.47], [4.57, 7.18, 11.44], [4.31, 3.22, 11.47], [0.0, 5.3, 12.78], [2.94, 5.11, 12.78], [2.94, 3.12, 12.91], [0.0, 7.28, 12.91], [0.0, 0.95, 13.05], [2.94, 1.14, 13.05], [2.94, 6.24, 14.39], [0.0, 4.16, 14.39], [1.47, 1.04, 14.39], [4.41, 1.04, 14.39], [4.28, 3.03, 14.39], [4.55, 7.38, 14.39], [1.61, 3.03, 14.39], [1.34, 7.38, 14.39], [2.94, 1.14, 15.72], [0.0, 0.95, 15.72], [0.0, 7.28, 15.86], [2.94, 3.12, 15.86], [2.94, 5.11, 15.99], [0.0, 5.3, 15.99], [0.0, 2.08, 17.33], [2.94, 0.0, 17.33], [4.41, 5.2, 17.33], [1.47, 5.2, 17.33], [1.34, 7.19, 17.33], [1.61, 3.22, 17.33], [4.55, 7.19, 17.33], [4.28, 3.22, 17.33], [0.0, 5.3, 18.67], [2.94, 5.11, 18.67], [2.94, 3.12, 18.8], [0.0, 7.28, 18.8], [0.0, 0.95, 18.93], [2.94, 1.14, 18.93], [2.94, 6.24, 20.27], [0.0, 4.16, 20.27], [1.47, 1.04, 20.27], [4.41, 1.04, 20.27], [4.28, 3.03, 20.27], [4.55, 7.38, 20.27], [1.61, 3.03, 20.27], [1.34, 7.38, 20.27], [2.94, 1.14, 21.61], [0.0, 0.95, 21.61], [0.0, 7.28, 21.74], [2.94, 3.12, 21.74], [2.94, 5.11, 21.88], [0.0, 5.3, 21.88], [0.0, 2.08, 23.2], [2.94, 8.23, 23.14], [4.42, 5.21, 23.21], [1.46, 5.21, 23.22], [1.31, 7.17, 23.21], [1.59, 3.23, 23.16], [4.57, 7.17, 23.22], [4.3, 3.23, 23.18], [5.87, 5.25, 24.64], [2.95, 5.09, 24.53], [2.95, 3.14, 24.58], [5.87, 7.21, 24.82], [5.86, 1.01, 24.88], [2.96, 1.17, 24.68], [2.97, 6.29, 26.13], [5.85, 4.09, 26.28], [1.55, 0.98, 25.95], [4.31, 0.98, 26.03], [4.25, 2.96, 26.13], [4.47, 7.48, 26.08], [1.57, 2.99, 25.97], [1.44, 7.46, 26.01], [2.83, 1.31, 27.49], [2.81, 3.27, 27.39], [2.96, 5.08, 27.67], [4.54, 7.62, 50.11], [3.37, 5.54, 50.75], [2.02, 5.54, 48.68], [0.59, 7.62, 48.61], [4.94, 7.63, 46.64], [3.49, 5.55, 46.66], [2.01, 5.55, 44.69], [0.57, 7.63, 44.69], [4.95, 7.63, 42.73], [3.51, 5.55, 42.73], [2.01, 5.55, 40.77], [0.57, 7.63, 40.77], [4.95, 7.63, 38.81], [3.51, 5.55, 38.81], [2.01, 5.55, 36.85], [0.57, 7.63, 36.85], [4.95, 7.63, 34.89], [3.51, 5.55, 34.88], [2.0, 5.55, 32.93], [0.57, 7.63, 32.93], [5.0, 7.62, 30.93], [3.51, 5.58, 30.98], [1.85, 5.6, 29.16], [0.37, 7.6, 28.84], [4.54, 3.46, 50.11], [3.37, 1.38, 50.75], [2.02, 1.38, 48.68], [0.59, 3.46, 48.61], [4.94, 3.47, 46.64], [3.49, 1.39, 46.66], [2.01, 1.38, 44.69], [0.57, 3.47, 44.69], [4.95, 3.47, 42.73], [3.51, 1.38, 42.73], [2.01, 1.38, 40.77], [0.57, 3.47, 40.77], [4.95, 3.47, 38.81], [3.51, 1.38, 38.81], [2.01, 1.38, 36.85], [0.57, 3.47, 36.85], [4.95, 3.47, 34.89], [3.51, 1.38, 34.88], [2.0, 1.38, 32.93], [0.56, 3.47, 32.9], [4.91, 3.5, 30.94], [3.54, 1.38, 30.98], [1.84, 1.16, 29.23], [0.47, 3.51, 28.88]], "largest_force_eV_per_A": 0.043}, "notes_on_the_results": {"warnings": ["ZnGa₂O₄'s bare levels, and so the dipole, are those of its partly filled plane, and may be far from a real surface's. So may the line-up, where the crystals hardly bond."]}, "run_times": ["structure search with the learned potential PET-MAD and D3 (146 atoms): 433 s on 16 vCPUs (AMD EPYC).", "r²SCAN+rVV10 potentials and edges of a bulk crystal in our DFT code, 2 runs (2 to 14 atoms): 4 to 9 s each on 16 vCPUs (AMD EPYC, Intel Xeon).", "HSE06 band edges of a bulk crystal in our DFT code, 2 runs (2 to 14 atoms): 11 to 18 s each on 16 vCPUs (Intel Xeon).", "r²SCAN+rVV10 relaxation of a slab in our DFT code, 3 runs (48 to 146 atoms): 29 to 1,081 s each on 16 vCPUs (AMD EPYC, Intel Xeon).", "r²SCAN+rVV10 single point of a slab in our DFT code, 3 runs (48 to 146 atoms): 51 to 274 s each on 16 vCPUs (AMD EPYC)."]}